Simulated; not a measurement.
{"formula": "AlZr4S8", "space_group": "F-43m", "property": "orbital make-up of the electronic states", "method": {"name": "r²SCAN, with Löwdin's projections of the states", "program": "our DFT code", "known_error": "In our tests on 61 crystals, our DFT code and VASP agreed within 0.05 eV on a centre and 1 point on a share nine times in ten, but another choice of orbitals often changes a share by 10 to 60% of itself, and typically moves a centre by 0.1 eV, or by 0.3 for an early metal's d and 0.7 for a metal's p."}, "notes": ["Our DFT code projects the states on free atoms' orbitals, made orthogonal by Löwdin's method, and our own script averages over energy, so counts and shares are approximate.", "A shell's centre is the mean energy of the middle 80% of its filled states, over all its element's atoms, and its marks are the means around their 10% and 90% points. Its count includes its share of the bonds, so a formally empty shell has one too.", "Energies are from the Fermi level, and states are counted down to −17 eV. A shell may have gaps between its marks, so its centre is a mean and needn't be a level. Weight in a distant band can pull a mark far out, and the centre too.", "Densities of states are of both spins, and are converged to about 5%, except beside narrow peaks and in dips. Those at the Fermi level are averaged over about 0.1 eV, so beside a steep edge they take in its tail.", "The rest of the states lies in shells that aren't named, such as most elements' outer s, or in no orbital, as between the atoms. Most metals' empty p shells aren't projected on, so their neighbours' counts and shares take in part of that weight."], "caution": "The crystal's structure or ground state is in some doubt; see the notes after the results.", "values": {"filled_shells": {"Al 3p": {"electrons_per_atom": 1.5, "centre_eV": null, "lower_mark_eV": null, "upper_mark_eV": -4.3}, "Zr 4d": {"electrons_per_atom": 2.8, "centre_eV": null, "lower_mark_eV": null, "upper_mark_eV": -0.3}, "S 3p": {"electrons_per_atom": 4.6, "centre_eV": -4.23, "lower_mark_eV": -6.0, "upper_mark_eV": -2.8}}, "states_at_the_fermi_level_per_eV_per_atom": 0.33, "mean_states_per_eV_per_atom_in_ranges_from_the_fermi_level": {"−1.5 to 0 eV": 0.15, "−0.3 to 0 eV": 0.41, "0 to 0.3 eV": 0.51, "0 to 1.5 eV": 0.5}, "shares_at_the_fermi_level_percent": {"Zr 4d": 77, "S 3p": 16, "Al 3p": 1, "the rest": 6}, "states_at_the_fermi_level_per_eV_per_atom_of_its_element": {"Al 3p": 0.062, "Zr 4d": 0.82, "S 3p": 0.086}}, "structure": {"cell": {"a": 10.411}, "sites": [["Al", "4a", 0, 0, 0], ["Zr", "16e", 0.3844, 0.3844, 0.3844], ["S", "16e", 0.1267, 0.1267, 0.1267], ["S", "16e", 0.6261, 0.6261, 0.6261]], "relaxed_in": "r²SCAN", "starting_structure": "a guess, made by putting other elements into a structure that a learned potential had relaxed, and scaling its cell"}, "ground_state": {"method": "r²SCAN", "program": "our DFT code", "energy_above_hull_meV_per_atom": 42, "magnetic_order": "antiferromagnetic", "kind_of_order_is_decided_in_this_method": false}, "notes_on_the_results": {"notes": ["Part of Al 3p lies far down, among the s bands, which pull its lower mark down to −14.4 eV, and can pull its centre too, which comes out at −8.75 eV, so neither is given as a value.", "Part of Zr 4d lies far down, among the s bands, which pull its lower mark down to −10.4 eV, and can pull its centre too, which comes out at −4.01 eV, so neither is given as a value.", "Within 1.5 eV of the Fermi level the density of states, per eV and atom and averaged over about 0.1 eV, is highest (0.69) at +0.60 eV. It stays above half of that from +0.03 to +1.43 eV. Unaveraged, it is under 0.002, as in a gap or a very light band, from about −2.17 to −1.17 eV.", "The remaining notes are on the crystal's structure and ground state.", "The magnetic order is undecided, since the lowest states are too close to rank with confidence. Only some starts reach its moments, and DFT often gives such a metal moments that the real one lacks, so this one's may not be real."]}, "run_times": {"this_property": ["Our DFT code, r²SCAN single point with density of states (26 atoms, 100 k-points, 567-point k-mesh for the density of states, spin-polarised): 1.8 min on 16 vCPUs (AMD EPYC)."]}}